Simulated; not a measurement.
{"film": "amorphous In–Zn oxide (In:Zn = 5:1)", "defect": "one H in an oxygen vacancy", "series": "Single H atoms in oxygen vacancies in amorphous In–Zn oxide (In:Zn = 5:1), from site to site", "method": "Plane-wave PAW DFT in our DFT code, at the one k-point (¼, ¼, ¼) and at the film's own fixed lattice. r²SCAN found the structures, with the middle of a smooth cutoff at 330 eV in the searches and then at 540 eV. HSE06, DD-PBE0 and HISS are single points at those structures, at 510 eV. DD-PBE0 has 1/ε∞ = 0.244 of exact exchange, by the film's calculated ε∞, and HISS is a double range-separated hybrid. An even number of electrons was relaxed without spin, and then tested for a lower magnetic state in r²SCAN, but in the hybrids only at saddles with a narrow gap. \"HSE06, relaxed\" is no single point, but has each structure converged again in HSE06. At each charge DFT relaxed starting structures about the site, and for a full shell that stayed there a learned potential proposed more. The lowest form at the site was taken, which needn't be the lowest in the cell. Where hops were searched, it then settled, step by step, into any lower minimum that it reaches with its electrons kept, either over less than 0.2 eV or, if that minimum is no hop away, by a way no higher than its lowest hop. Values are for the settled form unless they say otherwise. Only forms with the H on metal were searched, and a hydroxyl beside trapped electrons may lie lower. Further electrons count as the defect's if a metal within 4.2 Å of the H has a good share of them, so their trap may be a new bond beside it. Some starts at −1 moved metals or an O by 1 to 3 Å to make room for one, and how fast such a form arises is unknown. The learned potential followed up only the first round of those starts, and only where that gave a new or lower form. A hop moves an O or H by over 1.5 Å to another site, or changes what an H is bonded to. It keeps any trapped electrons at every minimum and saddle on its way, and in r²SCAN has a barrier back of at least 0.15 eV. Its barrier is r²SCAN's highest saddle over the start, with no zero-point energy or correction for images. Where it has several, those within 0.1 eV of that one were tested too, and some lower ones, as where its prefactor is large. Its rate adds the waiting time over any of them that lengthens the wait by a quarter or more in some method. An untested one may still be the slowest. A rate is along that one way, and counts no time in any minimum but the start. A hop's end may fall further. A single hop may be undone, so these aren't the activation energies of diffusion. Climbing-image nudged elastic bands (NEBs) ran towards the likeliest neighbouring minima. A saddle was sought at each hump, and any that converged was relaxed down both sides, until saddles, or NEBs with no hump, joined the two ends, or a few rounds had run. The lowest hops found are given, with each sort of end in turn. Rates are from harmonic transition-state theory with quantum modes and no thermal expansion, times Skodje and Truhlar's tunnelling factor for a parabolic barrier. A prefactor is one saddle's rate divided by exp(−barrier/kT), so it includes the zero-point energy, which the barrier leaves out. Every method's rate has r²SCAN's prefactor, in which any other mode within 15 cm⁻¹ of zero counts as 15. The modes are the whole cell's, at the lower cutoff. Structures and charges are r²SCAN's. In, Ga and Zn count as bonded to O within 2.65, 2.35 and 2.5 Å, and to H within 2.45, 2.2 and 2.25. A bond to O is broken or made if it passes that by 0.15 Å on both sides. Coordinates are in Å from the O, the vacant site, the H or the middle of two H.", "film's_making": "The film is modelled by 7 cubic, periodic and stoichiometric cells of 174 atoms, with no surface and no hydrogen of their own. A learned potential cooled each from a melt, at 30 K/ps from 1,900 to 700 K, at no pressure. Most compositions were cooled more slowly, but those like this one then tend to crystallise. 1 more of this film's cells was dropped for beginning to crystallise. r²SCAN relaxed the cells to zero pressure, though a cube keeps a shear stress of about 1 GPa, and aged them: it put a vacancy (neutral, and +2) or a proton at each O, or a hydride beside each metal atom, relaxed, undid that and relaxed again, and kept any form that was over 0.04 eV lower with no O–O or metal–metal bond. A wider search can still find lower ones. A sputtered or ALD film isn't made so, and its structure may differ.", "known_errors": "At 34 sites r²SCAN's search was repeated with twice the effort and another seed. Of their 50 lowest barriers, 37 stayed within 0.05 eV. The rest moved by a median of 24%, and three several-fold, mostly as the defect began in another form. At the full cutoff and with opposite finite differences, 12 hops' r²SCAN prefactors moved by 0.08 of a decade (root mean square; 20%), but the harmonic approximation itself wasn't tested. Converged again in cells eight times as large, in r²SCAN at the lower cutoff, 61 barriers moved by 0.10 eV (root mean square; 12% of their mean), and most where the defect rearranges the film widely. Nine more had saddles whose filled level lay over r²SCAN's conduction edge or within 0.3 eV of it, and at least four of those ionised. Even with their electrons kept at the defect, the nine fell by 25% on average (17% in HSE06 at those structures), and two by over 75%. At the same structures, 31 r²SCAN barriers differed in VASP by 0.05 eV (root mean square; 6%). Against the RPA at the same structures, 36 barriers of defects with H were on average 12% lower in r²SCAN, and 7 to 8% in HSE06 and DD-PBE0, while HISS's scattered by 12%. For 24 of bare vacancies, the root mean square difference was 5% in HSE06 and DD-PBE0, 10% in r²SCAN and 14% in HISS.", "lab_check": "We found no measured barrier or rate that is known to be this defect's, so these values are unchecked. Models of films' anneals and transistors' drift that were built on like calculations have missed their tests against measurements.", "cell": {"atoms": "In60 Zn12 O102", "side_Å": 13.25, "film's_density_g/cm³": 6.63}, "site": "cell 4, site 76 (In3), an O that was chosen at random, apart from its cell's others", "charges": [{"charge": "+1", "start": {"vacant_O_site_in_the_perfect_film": {"its_metals_(and_how_many_O_each_has)": "In at 2.04 Å (5 O), In at 2.11 Å (6 O), In at 2.15 Å (6 O)", "Bader_charge_e": -1.28, "electron's_potential_energy_over_the_mean_at_O_eV": 0.48}, "hydrogen_is": "H on metal", "hydrogen": [{"nearest_O_Å": 2.745, "its_metals": "In at 1.83 Å (4 O), In at 2.20 Å (5 O)", "Bader_charge_e": -0.45}]}, "search": "36 relaxations at neighbouring places, 16 NEBs and 23 saddles", "ionising": "It can give electrons to the conduction band, as it becomes a hydroxyl. In r²SCAN the lowest such way found has its top 1.16 eV over the start. That is only an upper bound, and has no rate, since the band lies well over its true edge at this k-point.", "hops": [{"hop": "from H on metal to a hydroxyl", "saddles_on_the_way": 2, "H_moves_Å": [2.23], "film's_change": {"furthest_move": "O by 0.73 Å", "move_over_0.5_Å": "1 O", "bonds_broken": "1 In–O", "bonds_made": "1 In–O"}, "saddle": {"its_unstable_mode_moves_most": "H", "hydrogen": [{"nearest_O_Å": 1.429, "next_O_Å": 2.84, "between_those_O_Å": 3.73, "nearest_O's_metals": "Zn at 1.91 Å (4 O), In at 2.07 Å (5 O), In at 2.15 Å (5 O)", "its_metals": "In at 1.89 Å (4 O), In at 2.36 Å (5 O)", "Bader_charge_e": 0.01}], "atoms_within_3.5_Å_of_the_moving_H_xyz": "H 0.00 0.00 0.00; O 0.26 1.29 0.56; In 0.53 -1.81 -0.05; In -1.20 0.69 1.91; In 2.08 0.67 1.53; O 1.78 -0.97 -1.99; O 0.56 -0.27 2.79; O 2.49 -1.36 0.82; Zn 0.28 2.91 -0.44; O -0.80 2.24 -1.93; O -2.96 1.49 0.81", "imaginary_wavenumber_cm⁻¹": 1126}, "end": {"hydrogen_is": "a hydroxyl", "hydrogen": [{"nearest_O_Å": 0.977, "next_O_Å": 2.41, "between_those_O_Å": 2.78, "nearest_O's_metals": "Zn at 1.98 Å (4 O), In at 2.18 Å (5 O), In at 2.24 Å (5 O)", "Bader_charge_e": 0.56}], "trapped_electrons": {"of_the_highest_filled_level": "In with 4 O has 16% (and gains 0.52 e)"}}, "end_over_the_start_eV": {"r²SCAN": 0.08, "HSE06": 0.13, "DD-PBE0": 0.18, "HISS": 0.53, "HSE06, relaxed": 0.04}, "barrier_eV": {"r²SCAN": 0.83, "HSE06": 0.81, "DD-PBE0": 0.83, "HISS": 0.95, "HSE06, relaxed": 0.81}, "barrier's_range_across_methods": {"eV": 0.14, "percent_of_their_mean": 16}, "zero-point_change_eV": -0.03, "rates": {"100 °C": {"prefactor_THz": 15.0, "log10_of_the_rate_per_second": {"r²SCAN": 1.9, "HSE06": 2.2, "DD-PBE0": 2.0, "HISS": 0.4, "HSE06, relaxed": 2.2}, "range_in_decades": 1.9, "H's_rate_over_D's": 2.8}, "250 °C": {"prefactor_THz": 7.4, "log10_of_the_rate_per_second": {"r²SCAN": 4.9, "HSE06": 5.0, "DD-PBE0": 4.9, "HISS": 3.7, "HSE06, relaxed": 5.0}, "range_in_decades": 1.3, "H's_rate_over_D's": 1.9}, "400 °C": {"prefactor_THz": 5.7, "log10_of_the_rate_per_second": {"r²SCAN": 6.5, "HSE06": 6.7, "DD-PBE0": 6.6, "HISS": 5.6, "HSE06, relaxed": 6.7}, "range_in_decades": 1.0, "H's_rate_over_D's": 1.7}}, "notes": ["At the end, in r²SCAN and HSE06, the highest filled level lies over the conduction edge or within 0.3 eV of it, so in a larger cell the band may take its electrons."]}, {"hop": "from H on metal to a hydroxyl", "saddles_on_the_way": 2, "H_moves_Å": [2.92], "film's_change": {"furthest_move": "O by 0.75 Å", "move_over_0.5_Å": "1 O and 1 In", "bonds_broken": "2 In–O", "bonds_made": "1 In–O"}, "saddle": {"its_unstable_mode_moves_most": "H", "hydrogen": [{"nearest_O_Å": 1.556, "its_metals": "In at 1.74 Å (3 O), Zn at 2.08 Å (4 O)", "Bader_charge_e": -0.05}], "atoms_within_3.5_Å_of_the_moving_H_xyz": "H 0.00 0.00 0.00; O 0.09 -1.46 0.54; In 1.06 0.62 -1.25; Zn -1.65 -0.71 1.05; O -2.09 -1.21 -1.00; O -2.14 1.15 1.42; In -0.36 -2.58 -1.16; O 1.04 1.88 1.96; O 1.40 -1.40 -2.14; In -0.70 2.70 0.93; O 2.93 0.81 -0.10; Zn 0.89 -2.18 2.14; O -0.20 -0.89 3.13; O 0.77 3.23 -0.43", "imaginary_wavenumber_cm⁻¹": 1058}, "end": {"hydrogen_is": "a hydroxyl", "hydrogen": [{"nearest_O_Å": 0.968, "next_O_Å": 2.52, "between_those_O_Å": 3.48, "nearest_O's_metals": "Zn at 2.05 Å (5 O), Zn at 2.07 Å (4 O), In at 2.17 Å (6 O)", "Bader_charge_e": 0.56}], "trapped_electrons": {"of_the_highest_filled_level": "In with 3 O has 28% (and gains 0.80 e)"}}, "end_over_the_start_eV": {"r²SCAN": 0.08, "HSE06": 0.06, "DD-PBE0": 0.08, "HISS": 0.33, "HSE06, relaxed": 0.03}, "barrier_eV": {"r²SCAN": 1.44, "HSE06": 1.47, "DD-PBE0": 1.48, "HISS": 1.64, "HSE06, relaxed": 1.46}, "barrier's_range_across_methods": {"eV": 0.2, "percent_of_their_mean": 13}, "zero-point_change_eV": -0.03, "rates": {"100 °C": {"prefactor_THz": 100.0, "log10_of_the_rate_per_second": {"r²SCAN": -5.5, "HSE06": -5.8, "DD-PBE0": -5.9, "HISS": -8.1, "HSE06, relaxed": -5.7}, "range_in_decades": 2.7, "H's_rate_over_D's": 2.2}, "250 °C": {"prefactor_THz": 62.0, "log10_of_the_rate_per_second": {"r²SCAN": -0.1, "HSE06": -0.3, "DD-PBE0": -0.4, "HISS": -2.0, "HSE06, relaxed": -0.2}, "range_in_decades": 1.9, "H's_rate_over_D's": 1.7}, "400 °C": {"prefactor_THz": 52.0, "log10_of_the_rate_per_second": {"r²SCAN": 2.9, "HSE06": 2.8, "DD-PBE0": 2.7, "HISS": 1.4, "HSE06, relaxed": 2.8}, "range_in_decades": 1.5, "H's_rate_over_D's": 1.5}}, "notes": ["At the end, in r²SCAN, the highest filled level lies over the conduction edge or within 0.3 eV of it, so in a larger cell the band may take its electrons."]}, {"hop": "H moves among the metals", "saddles_on_the_way": 2, "H_moves_Å": [3.05], "film's_change": {"furthest_move": "O by 0.79 Å", "move_over_0.5_Å": "2 O and 1 In", "bonds_broken": "1 In–O", "bonds_made": "1 In–O and 2 Zn–O"}, "saddle": {"its_unstable_mode_moves_most": "H", "hydrogen": [{"nearest_O_Å": 2.422, "its_metals": "In at 1.89 Å (4 O), In at 2.31 Å (4 O)", "Bader_charge_e": -0.35}], "atoms_within_3.5_Å_of_the_moving_H_xyz": "H 0.00 0.00 0.00; In 1.11 0.35 -1.50; In 0.64 -1.87 1.21; O 1.96 -1.35 -0.45; O 0.11 1.27 2.13; O -1.09 2.37 -0.35; O -1.17 -2.05 -1.21; O -2.97 0.07 -0.60; In -1.81 -0.49 -2.42; Zn 0.06 2.87 1.13; O -0.51 1.04 -2.87; In 0.98 -2.74 -1.76", "imaginary_wavenumber_cm⁻¹": 310}, "end": {"hydrogen_is": "H on metal", "hydrogen": [{"nearest_O_Å": 2.052, "its_metals": "In at 1.70 Å (3 O)", "Bader_charge_e": -0.24}]}, "end_over_the_start_eV": {"r²SCAN": 1.2, "HSE06": 1.09, "DD-PBE0": 1.1, "HISS": 1.06, "HSE06, relaxed": 1.1}, "barrier_eV": {"r²SCAN": 1.51, "HSE06": 1.49, "DD-PBE0": 1.5, "HISS": 1.59, "HSE06, relaxed": 1.51}, "barrier's_range_across_methods": {"eV": 0.09, "percent_of_their_mean": 6}, "zero-point_change_eV": -0.04, "rates": {"100 °C": {"prefactor_THz": 4.4, "log10_of_the_rate_per_second": {"r²SCAN": -7.7, "HSE06": -7.5, "DD-PBE0": -7.6, "HISS": -8.8, "HSE06, relaxed": -7.8}, "range_in_decades": 1.3, "H's_rate_over_D's": 1.6}, "250 °C": {"prefactor_THz": 3.3, "log10_of_the_rate_per_second": {"r²SCAN": -2.0, "HSE06": -1.9, "DD-PBE0": -1.9, "HISS": -2.8, "HSE06, relaxed": -2.1}, "range_in_decades": 0.9, "H's_rate_over_D's": 1.4}, "400 °C": {"prefactor_THz": 2.9, "log10_of_the_rate_per_second": {"r²SCAN": 1.2, "HSE06": 1.3, "DD-PBE0": 1.2, "HISS": 0.6, "HSE06, relaxed": 1.1}, "range_in_decades": 0.7, "H's_rate_over_D's": 1.3}}}]}], "note_on_the_runs": "A run of rough relaxations has up to four, with the time of all and the steps of the longest.", "run_times": ["rough r²SCAN relaxations of a search, in our DFT code, 9 runs (174 atoms): 321 to 654 s each on 8 vCPUs (AMD EPYC).", "rough r²SCAN bands, with their saddles and descents, in our DFT code, 16 runs (174 atoms): 426 to 2,112 s each on 8 vCPUs (AMD EPYC).", "r²SCAN saddle search and single point, in our DFT code, 4 runs (174 atoms): 205 to 356 s each on 8 vCPUs (AMD EPYC, Intel Xeon).", "single points in HSE06, DD-PBE0, HISS, with the search for lower states, in our DFT code, 6 runs (174 atoms): 38 to 100 s each on one H200.", "HSE06 saddle search and single point, in our DFT code, 3 runs (174 atoms): 30 to 32 s each on one H200.", "r²SCAN relaxation and single point, in our DFT code, 3 runs (174 atoms): 179 to 460 s each on 8 vCPUs (AMD EPYC).", "HSE06 relaxation and single point, in our DFT code, 3 runs (174 atoms): 23 to 32 s each on one H200.", "the whole cell's rough r²SCAN force constants, by finite differences, in our DFT code, 4 runs (174 atoms): 193 to 215 s each on one H200."]}